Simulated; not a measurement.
{"property": "nucleation of a metal on a surface: a small cluster, flat against heaped", "metal": "Mn", "atoms": 4, "substrate": "Mo(110)", "series": ["Mn clusters on Mo(110), by the number of atoms", "Clusters of 4 atoms on Mo(110), by the metal", "Clusters of 4 Mn atoms, by the substrate"], "slab": "The slab was cut from the bulk crystal, and its lowest 48 atoms are held. Its cell has 96 atoms.", "method": "Plane-wave PAW DFT, with a dipole correction, a 3×3 k-mesh and 0.15 eV of Gaussian smearing, from which the energies are extrapolated to none. r²SCAN+rVV10 (cutoff 510 eV) chose the structures. RPBE (420 eV) and PBEsol (420 eV) relaxed those again wherever they give a value, with no wider search. Each of these has its own lattice constant. In the DFT code each final energy had a search for lower electronic states with collinear spins, which doesn't try every magnetic order. There is no spin–orbit, zero-point or thermal term, and no vibrations were calculated. The free atom is in each method's lowest state, which needn't be the real atom's.", "search": "The learned potentials PET-MAD-S v1.6.0 and PET-OMat-S v1.0.0 (with D3) relaxed 256 random, grown and altered starts, and any that split or came within 4.3 Å of its periodic image was dropped. r²SCAN+rVV10 at 450 eV on a 2×2 k-mesh shifted off Γ began to relax 11 of their low structures, and went on with 7, of which 2 had the full settings. A potential also chose some of the relaxations' steps, but every structure here ends on DFT's own forces (at most 0.06 eV/Å, or 0.08 in the other relaxed methods).", "definitions": "A cluster is heaped if an atom sits on top of others, or stands over 1.2 Å above one and clearly further from the slab, so an upright one counts. Any other is called flat, and can be tilted, puckered or even three-dimensional. Either may be a saddle. One under which a bond of the slab has parted counts apart, as reacted. Reactions, alloying and defects weren't searched for. But for their difference, the energies are of the lower of flat and heaped, and a positive binding is a gain.", "known_errors": "This method missed our own marks against measurements. In r²SCAN+rVV10, dimers' binding on metals had a median error of 47% (0.09 eV; always guessing the measured median gives 34%), too strong in 6 of 14, with the right sign in 10 of 11 changes over 0.1 eV. Lone atoms' binding, nearly all on metals, had a median error of 26% (0.53 eV; always guessing the measured median gives 15%), too strong in 21 of 26, with the right sign in 48 of 62 changes over 0.1 eV. Whether the flat cluster of six is the lower gave the observed wetting in 50 of 59 pairs, and wrongly said 'wets' in 9 and 'does not wet' in 0, while guessing that metals alone are wetted gets 50. No nitride, silica or passivated face was among these. A search of twice the effort from another seed, on 25 random pairs of this sort, ended over 0.1 eV lower for 8 of 129 structures and as much higher for 1 (by at most 1.2 eV, or 11% of that one's binding against free atoms). It found 6 forms that the first hadn't, and missed 3. With a denser mesh (and a metal one layer thicker) or a wider sheet, the binding per atom of 12 clusters of four against free atoms moved by at most 0.09 eV (2%). Heaped less flat moved by at most 0.11 eV (10% of its mean size), but for one case whose new search missed the lowest heap, by 2.0 eV.", "energies_eV": {"binding per atom, against lone adatoms": {"r²SCAN+rVV10": 0.23, "RPBE": 0.24, "PBEsol": 0.36}, "binding of the last atom, against a lone adatom": {"r²SCAN+rVV10": 0.4, "RPBE": 0.41, "PBEsol": 0.57}, "binding per atom, against free atoms": {"r²SCAN+rVV10": 3.54, "RPBE": 3.09, "PBEsol": 4.06}, "binding against two clusters, of 2 and 2 atoms": {"r²SCAN+rVV10": 0.55, "RPBE": 0.53, "PBEsol": 0.7}}, "agreement_on_the_sign": {"binding per atom, against lone adatoms": "all 3 methods agree"}, "forms_not_found": {"heaped": "Of the heaped structures that r²SCAN+rVV10 followed, 3 became flat."}, "structures_in_r²SCAN+rVV10": {"surface_cell_ang": [[10.89, -7.7], [7.26, 10.27]], "flat": {"shape": "planar", "raised_atoms": 0, "distances_between_neighbours_ang": [2.79, 2.8, 2.8, 2.8, 3.09], "each_atom's_nearest_in_the_slab_ang": ["Mo 2.63, Mo 2.63, Mo 2.94", "Mo 2.57, Mo 2.66", "Mo 2.63, Mo 2.63, Mo 2.94", "Mo 2.56, Mo 2.66"], "heights_over_the_clean_slab's_highest_atom_but_H_ang": [2.11, 2.1, 2.11, 2.1], "largest_move_of_a_slab_atom_but_H_ang": 0.07, "bader_charge_e": 0.62, "atoms'_Hirshfeld_moments_muB": [4.2, -4.2, 4.2, -4.2], "moment_of_the_cell_muB": 0.0, "work_function_eV": 4.26, "binding_within_the_cluster_lifted_off_and_frozen_eV": 3.16, "binding_of_that_frozen_cluster_to_the_slab_eV": 11.02, "distance_to_its_periodic_image_ang": 8.7, "atoms_from_its_middle_ang": ["Mn -1.90 1.35 0.01", "Mn -0.90 -1.26 -0.01", "Mn 1.91 -1.34 0.01", "Mn 0.89 1.26 -0.01"], "nearest_slab_atoms_ang": ["Mo 0.00 0.00 -2.05", "Mo 2.76 0.04 -2.06", "Mo -2.75 -0.04 -2.06", "Mo 0.89 -2.61 -2.06", "Mo -0.88 2.61 -2.06", "Mo -1.83 -2.60 -2.10", "Mo 1.84 2.60 -2.10", "Mo -3.61 2.56 -2.05", "Mo 3.62 -2.56 -2.05"]}}, "lone_adatom": {"binding_against_the_free_atom_eV": {"r²SCAN+rVV10": 3.31, "RPBE": 2.85, "PBEsol": 3.7}, "in_r²SCAN+rVV10": {"each_atom's_nearest_in_the_slab_ang": ["Mo 2.61, Mo 2.62, Mo 2.99, Mo 2.99"], "heights_over_the_clean_slab's_highest_atom_but_H_ang": [2.07], "largest_move_of_a_slab_atom_but_H_ang": 0.05, "bader_charge_e": 0.24, "atoms'_Hirshfeld_moments_muB": [4.4], "moment_of_the_cell_muB": 3.6, "work_function_eV": 4.46}}, "free_atom's_unpaired_electrons": {"r²SCAN+rVV10": 5.0, "RPBE": 5.0, "PBEsol": 5.0}, "clean_slab_in_r²SCAN+rVV10": {"work_function_eV": 4.75}, "other_runs": "Those of the lone adatom, the clean slab and the other references are in this pair's record of two atoms, and each smaller cluster's in its own.", "run_times": ["search for a cluster's structures on the learned potential PET-MAD-S v1.6.0 (100 atoms): 709 s on 8 vCPUs (AMD EPYC).", "search for a cluster's structures on the learned potential PET-OMat-S v1.0.0 (100 atoms): 624 s on 8 vCPUs (AMD EPYC).", "r²SCAN+rVV10 points of a first look at a cluster (first steps chosen on PET-MAD-S v1.6.0, corrected to them), in the DFT code, 5 runs (100 atoms): 492 to 864 s each on 16 vCPUs (AMD EPYC, Intel Xeon, Intel Xeon 6975P-C).", "r²SCAN+rVV10 points of a first look at a cluster (first steps chosen on PET-OMat-S v1.0.0, corrected to them), in the DFT code, 6 runs (100 atoms): 444 to 2,085 s each on 16 vCPUs (AMD EPYC, AMD EPYC 9755, Intel Xeon, Intel Xeon 6975P-C, Intel Xeon Platinum 8175M).", "r²SCAN+rVV10 points that relax a cluster (first steps chosen on PET-OMat-S v1.0.0, corrected to them), in the DFT code, 5 runs (100 atoms): 570 to 3,238 s each on 16 vCPUs (AMD EPYC, Intel Xeon, Intel Xeon 6975P-C).", "r²SCAN+rVV10 points that relax a cluster (first steps chosen on PET-MAD-S v1.6.0, corrected to them), in the DFT code, 2 runs (100 atoms): 1,280 to 1,412 s each on 16 vCPUs (AMD EPYC 9755, Intel Xeon).", "r²SCAN+rVV10 points that relax a cluster, with the search for lower states (first steps chosen on PET-MAD-S v1.6.0, corrected to them), in the DFT code (100 atoms): 5,577 s on 32 vCPUs (Intel Xeon).", "r²SCAN+rVV10 points that relax a cluster, with the search for lower states (first steps chosen on PET-OMat-S v1.0.0, corrected to them), in the DFT code (100 atoms): 6,014 s on 32 vCPUs (Intel Xeon).", "RPBE points that relax a cluster, with the search for lower states (first steps chosen on PET-MAD-S v1.6.0, corrected to them), in the DFT code (100 atoms): 1,110 s on 32 vCPUs (Intel Xeon).", "PBEsol points that relax a cluster, with the search for lower states (first steps chosen on PET-MAD-S v1.6.0, corrected to them), in the DFT code (100 atoms): 1,211 s on 32 vCPUs (AMD EPYC).", "r²SCAN+rVV10 single points of a cluster lifted off its slab, with the search for lower states, in the DFT code (4 atoms): 283 s on 8 vCPUs (AMD EPYC)."]}